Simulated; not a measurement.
{"material": "A monolayer of AgScP₂Se₆, of CuInP₂S₆'s type, with 180° walls", "method": "Plane-wave PAW DFT in VASP, with static nuclei and no spin or spin–orbit coupling, for a free-standing layer. The layer's type of structure is assumed, and it may never have been made in that form. The FFT grids are set by hand, so that compared runs share them, and VASP warns wherever one is under its accurate size.", "definitions": "The cell is hexagonal, with 10 atoms. The polar shift is the height of the mobile ion (Cu or Ag) over the middle of the chalcogens' two planes.", "known_errors": ["These walls weren't checked against measurements. Their energy follows the depth of the polar well, which differs widely between the methods."], "notes_on_the_results": {"doubts": ["No result for r²SCAN+rVV10: The layer has no polar well, and so no wall.", "No result for PBEsol: The layer has no polar well, and so no wall.", "No result for LDA: The layer has no polar well, and so no wall."]}, "run_times": ["r²SCAN+rVV10 relaxation in VASP, 3 runs (10 atoms): 324 to 1,853 s each on 16 vCPUs (AMD EPYC).", "r²SCAN+rVV10 relaxation in VASP (10 atoms): 213 s on 8 vCPUs (AMD EPYC).", "PBEsol relaxation in VASP, 2 runs (10 atoms): 62 to 1,281 s each on 8 vCPUs (AMD EPYC).", "LDA relaxation in VASP, 2 runs (10 atoms): 45 to 1,134 s each on 8 vCPUs (AMD EPYC, Intel Xeon)."]}